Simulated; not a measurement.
{"reaction": "WCl5 + Si(CH3)(OSiH3)3 → W(CH3)Cl4 + SiCl(OSiH3)3", "site": "Si(CH3)(OSiH3)3 stands for a methyl. The surface is a low-k SiOCH.", "what": "Exchange. It breaks W–Cl and Si–C, and makes W–C and Si–Cl.", "about": "In area-selective deposition, unwanted growth often starts at a few sites or flaws of the surface that should stay bare. This is one first reaction at such a site, of a precursor, a fragment of one, an inhibitor, a co-reactant or a by-product. The second reactant is a small molecule that stands for one site of a surface, and its other groups only cap the bonds that would go on into the solid. It's free in the gas, so it lacks the solid's stiffness, crowding and neighbouring sites, and a cap that bends round and binds can set a value or a trend. Each molecule is taken as a monomer, though some dimerise, as many of Al's do. The entropies and rates are those of two free molecules, so they don't give a chance of sticking to a surface. The reaction was listed by rule, so the same pair may react faster in another way, and its molecules may never have been made. A complex may be held by a cap, and needn't be the lowest. Formulas show which atoms were joined at the start, and no multiple bonds.", "method": {"program": "PySCF 2.15.1, in Gaussian basis sets with density fitting. Elements beyond Kr have scalar-relativistic core potentials, and lighter ones no relativity.", "search": "The learned potential OrbMol-v2 searched each molecule's shapes, conformers and spins. It sought the path from random guesses with the bonds half made, and by drawing the free molecules together, and followed each saddle down on both sides. Isomers of one complex are taken to interconvert freely.", "structures": "The lowest few forms of each molecule and the lowest path's saddles were relaxed in ωB97X-D3(BJ), in def2-TZVP with def2-SVP on C and H. So were that path's intermediates, and the reactants' complex and the deepest one where the potential binds them by over 34 kJ/mol, in one whole spin. That functional also gave the harmonic vibrations (by finite differences), the dipoles, the Mayer bond orders and the Hirshfeld charges, whose free atoms are spherical, spin-restricted Hartree–Fock ones.", "energies": "Single points on those structures in def2-TZVPD, with no counterpoise correction. ωB97M-V is the main method, and each molecule has the spin that is lowest in it. Open shells are unrestricted, and so is a singlet saddle, pair's complex or molecule with a partly filled d shell, where ωB97X-D3(BJ) finds that lower. Those states were tested for stability only in that functional, from which the others start. The d⁰ molecules of Cr, Ru and Os were tested too, unless a doubt says otherwise, but are taken as open shells only where all four functionals prefer that by 8 kJ/mol or more, since exact exchange favours it. Other singlet molecules are restricted and untested. r²SCAN has no exact exchange, and usually puts barriers too low. Spin–orbit coupling is left out, but for the levels of free O, OH and halogen atoms, which are from separate first-order PBE0 runs in our DFT code.", "CCSD(T)": "On restricted Hartree–Fock orbitals with a frozen core, in def2-TZVPP, plus MP2's change on going to def2-QZVPP. It isn't extrapolated to a complete basis. Transition metals' outer s and p shells, and the d shells of Ga to Br and In to I, are correlated in these valence bases with no counterpoise correction, which overbinds their saddles and complexes (by up to 26 kJ/mol, or 39%, in a few tests in MP2).", "thermal_terms": "Ideal gases at 1 bar, of rigid rotors with unscaled harmonic vibrations, each in one conformer. The entropy of modes under about 100 cm⁻¹ is damped by Grimme's formula. All the methods share these terms.", "rates": "Transition-state theory from the free reactants over each saddle, with Eckart's tunnelling. That is in series with their meeting, as hard spheres 5 Å across, and with the products' parting, by detailed balance with such a meeting (or for a single product, with its falling apart at kT/h). They're forward rates, in the limit of high pressure, with any complex in a steady state. An error of 10 kJ/mol changes one eightfold at 300 °C. The shared entropies' error can be tenfold too, and isn't in the spread."}, "known_errors": ["Against measurements on small molecules, ωB97M-V missed three of our five marks. Its reaction enthalpies are off by 7 kJ/mol on average (8%) in 27 cases with no transition metal, which passed, and by 20 (24%) in 14 with one, which missed. Its 16 rates of abstraction are off threefold on average, which passed. Its 12 other rates are off twentyfold, and their changes between like cases by 106%, which missed. The worst are its only two of transition metals: Ti(NMe2)4 with NH3 is ten million times too slow, for no known reason, and Fe(CO)4 with H2, which changes spin, 20,000 times too fast. Its 20 activation energies are off by 7 kJ/mol (42%), which missed. In that order CCSD(T), which lacks that Ti case, is off by 6%, 16%, elevenfold, eightfold and 21%. Four more cases have no calculated rate. Nearly all the rates are of silanes and germanes, and none is of Mo, W, Ru, Rh or Ir, nor of an exchange between centres, a silylation, an addition to an oxo or a transfer of O.", "In 47 random cases with a rate, most of them small, a separate search from other random starts gave one over ten times higher in 1 (2%), by 300,000 times, and over ten times lower in 2.", "DFT refines only the potential's lowest saddle for a stage, unless that fails. ", "No site's model was checked against a measurement on a surface. So a small difference between two sites may be chance."], "molecules": {"WCl5": {"spin": "doublet", "reacting_bonds": ["W–Cl 2.30 Å, order 1.10"], "charges_e": ["W +0.51"], "dipole_D": 0.77, "symmetry_number": 6}, "Si(CH3)(OSiH3)3": {"spin": "singlet", "reacting_bonds": ["Si–C 1.84 Å, order 1.22"], "charges_e": ["Si +0.57"], "dipole_D": 0.15, "symmetry_number": 3}, "W(CH3)Cl4": {"spin": "doublet", "reacting_bonds": ["W–C 2.07 Å, order 1.13"], "charges_e": ["W +0.53"], "dipole_D": 1.45, "symmetry_number": 2}, "SiCl(OSiH3)3": {"spin": "singlet", "reacting_bonds": ["Si–Cl 2.06 Å, order 1.12"], "charges_e": ["Si +0.57"], "dipole_D": 0.12, "symmetry_number": 3}}, "reaction_enthalpy_at_298_K_kJ_mol": {"ωB97M-V": -2.0, "PW6B95-D3(BJ)": 7.1, "PBE0-D3(BJ)": 3.7, "r²SCAN-D4": 4.9, "CCSD(T)": -3.3, "range": "10.4 kJ/mol, of values near zero", "signs": "differ"}, "of_which_zero_point_kJ_mol": -2.6, "reaction_entropy_at_298_K_J_mol_K": 24.3, "ωB97M-V_reaction_free_energy_at_1_bar_kJ_mol": {"100 °C": -10.6, "200 °C": -12.5, "300 °C": -14.2, "400 °C": -16.0}, "paths": [{"whole_spin": "doublet", "tries": 224, "path": "The lowest found. A lower one may exist.", "stages": [{"imaginary_mode_cm-1": "113i", "enthalpy_over_the_free_reactants_at_298_K_kJ_mol": {"ωB97M-V": 136.4, "PW6B95-D3(BJ)": 135.8, "PBE0-D3(BJ)": 138.5, "r²SCAN-D4": 150.8, "range": "15.0 kJ/mol, 11% of their mean size", "signs": "agree"}, "of_which_zero_point_kJ_mol": 5.3, "entropy_at_298_K_J_mol_K": -209.4, "parting": ["W–Cl 2.51 Å, order 0.52", "Si–C 2.31 Å, order 0.35"], "forming": ["W–C 2.19 Å, order 0.87", "Si–Cl 2.55 Å, order 0.48"], "charge_on_the_first_reactants_atoms_e": -0.15, "spin_on_them": 0.99, "structure_Å": "W 0.00 0.00 0.00; Cl -1.92 -0.33 -1.59; Cl 1.01 -1.92 -0.80; Cl 0.67 1.35 -1.67; Cl -1.21 1.60 1.16; Cl 1.49 0.00 1.69; C -1.44 -1.40 0.88; H -2.37 -0.80 1.02; H -1.21 -1.80 1.87; H -1.43 -2.27 0.19; Si -3.37 -1.96 -0.27; O -3.74 -2.90 0.99; Si -3.46 -4.50 1.30; H -3.71 -4.73 2.74; H -2.04 -4.82 0.98; H -4.35 -5.35 0.48; O -4.50 -0.84 -0.29; Si -4.94 0.60 -0.99; H -4.11 1.70 -0.44; H -4.81 0.51 -2.46; H -6.36 0.80 -0.62; O -3.15 -2.98 -1.49; Si -2.64 -3.08 -3.07; H -1.16 -3.03 -3.12; H -3.25 -2.00 -3.87; H -3.12 -4.40 -3.55"}], "lowest_complexes_found": [{"what": "the reactants' complex", "enthalpy_over_the_free_reactants_at_298_K_kJ_mol": {"ωB97M-V": -53.2, "PW6B95-D3(BJ)": -56.3, "PBE0-D3(BJ)": -48.1, "r²SCAN-D4": -40.7, "range": "15.6 kJ/mol, 31% of their mean size", "signs": "agree"}, "entropy_at_298_K_J_mol_K": -201.1, "parting": ["W–Cl 2.33 Å, order 0.99", "Si–C 1.83 Å, order 1.28"], "forming": ["W–C 4.37 Å, order 0.00", "Si–Cl 3.41 Å, order 0.04"], "other_bonds_between_the_two": ["W–O 2.23 Å, order 0.31"], "charge_on_the_first_reactants_atoms_e": -0.04, "spin_on_them": 0.97}]}], "rates": {"°C": [100, 200, 300, 400], "log10_rate_constant_cm3_per_molecule_and_s": {"ωB97M-V": [-36.5, -32.2, -29.4, -27.5], "PW6B95-D3(BJ)": [-36.4, -32.2, -29.4, -27.4], "PBE0-D3(BJ)": [-36.8, -32.5, -29.6, -27.6], "r²SCAN-D4": [-38.5, -33.8, -30.8, -28.6], "range": [2.1, 1.6, 1.4, 1.2]}, "ωB97M-V_log10_chance_per_collision": [-26.8, -22.6, -19.8, -17.9], "ωB97M-V_limited_at_300_°C_by": "a saddle", "ωB97M-V_tunnelling_factor_at_the_highest_saddle": [1.0, 1.0, 1.0, 1.0]}, "doubts": ["An open 5d shell has strong spin–orbit coupling, which is left out, and can move these energies by tens of kJ/mol."], "run_times": ["search over shapes, conformers and spins, with the learned potential OrbMol-v2, 4 runs (6 to 20 atoms): 21 to 109 s each on 4 vCPUs (AMD EPYC, Intel Xeon).", "ωB97X-D3(BJ) relaxations and vibrations, and single points in four functionals, in PySCF, 3 runs (6 to 20 atoms): 697 to 1,793 s each on 16 vCPUs (AMD EPYC).", "ωB97X-D3(BJ) relaxations and vibrations, and single points in four functionals, in PySCF (9 atoms): 892 s on 8 vCPUs (Intel Xeon).", "search for a reaction's path, with the learned potential OrbMol-v2, 2 runs (26 atoms): 1,033 to 1,075 s each on 16 vCPUs (AMD EPYC).", "ωB97X-D3(BJ) saddle search and vibrations, and single points in four functionals, in PySCF (26 atoms): 12,594 s on 32 vCPUs (Intel Xeon).", "ωB97X-D3(BJ) relaxation of a complex, its vibrations, and single points in four functionals, in PySCF (26 atoms): 14,817 s on 32 vCPUs (Intel Xeon).", "CCSD(T) in a triple-zeta basis, and MP2 in that and a quadruple-zeta one, in PySCF, 2 runs (6 to 9 atoms): 5,439 to 10,838 s each on 16 vCPUs (AMD EPYC).", "CCSD(T) in a triple-zeta basis, and MP2 in that and a quadruple-zeta one, in PySCF, 2 runs (17 to 20 atoms): 2,468 to 6,911 s each on 32 vCPUs (AMD EPYC)."]}